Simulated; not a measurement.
{"film": "amorphous In–Ga–Zn oxide (In:Ga:Zn = 1:1:2)", "defect": "an oxygen vacancy", "series": "Oxygen vacancies in amorphous In–Ga–Zn oxide (In:Ga:Zn = 1:1:2), from site to site", "method": "Plane-wave PAW DFT in our DFT code, at the one k-point (¼, ¼, ¼) and at the film's own fixed lattice. r²SCAN found the structures, with the middle of a smooth cutoff at 330 eV in the searches and then at 540 eV. HSE06, DD-PBE0 and HISS are single points at those structures, at 510 eV. DD-PBE0 has 1/ε∞ = 0.28 of exact exchange, by the film's calculated ε∞, and HISS is a double range-separated hybrid. An even number of electrons was relaxed without spin, and then tested for a lower magnetic state in r²SCAN, but in the hybrids only at saddles with a narrow gap. \"HSE06, relaxed\" is no single point, but has each structure converged again in HSE06. At each charge DFT relaxed starting structures about the site, and for a full shell that stayed there a learned potential proposed more. The lowest form at the site was taken, which needn't be the lowest in the cell. Where hops were searched, it then settled, step by step, into any lower minimum that it reaches with its electrons kept, either over less than 0.2 eV or, if that minimum is no hop away, by a way no higher than its lowest hop. Values are for the settled form unless they say otherwise. A vacancy lies at that O site of the perfect film which is left over when all O are matched to those by the least movement, so it can move while trapped electrons stay on some of the same metals. An ionised one often settles at another site, and its main level then includes that move. Annealing, which wasn't done, would let an ionised one find lower sites and the glass close up further about it, and so raise its levels. A hop moves an O or H by over 1.5 Å to another site, or changes what an H is bonded to. It keeps any trapped electrons at every minimum and saddle on its way, and in r²SCAN has a barrier back of at least 0.15 eV. Its barrier is r²SCAN's highest saddle over the start, with no zero-point energy or correction for images. Where it has several, those within 0.1 eV of that one were tested too, and some lower ones, as where its prefactor is large. Its rate adds the waiting time over any of them that lengthens the wait by a quarter or more in some method. An untested one may still be the slowest. A rate is along that one way, and counts no time in any minimum but the start. A hop's end may fall further. A single hop may be undone, so these aren't the activation energies of diffusion. Climbing-image nudged elastic bands (NEBs) ran towards the likeliest neighbouring minima. A saddle was sought at each hump, and any that converged was relaxed down both sides, until saddles, or NEBs with no hump, joined the two ends, or a few rounds had run. The lowest hops found are given, with each sort of end in turn. Rates are from harmonic transition-state theory with quantum modes and no thermal expansion, times Skodje and Truhlar's tunnelling factor for a parabolic barrier. A prefactor is one saddle's rate divided by exp(−barrier/kT), so it includes the zero-point energy, which the barrier leaves out. Every method's rate has r²SCAN's prefactor, in which any other mode within 15 cm⁻¹ of zero counts as 15. The modes are the whole cell's, at the lower cutoff. Structures and charges are r²SCAN's. In, Ga and Zn count as bonded to O within 2.65, 2.35 and 2.5 Å, and to H within 2.45, 2.2 and 2.25. A bond to O is broken or made if it passes that by 0.15 Å on both sides. Coordinates are in Å from the O, the vacant site, the H or the middle of two H.", "film's_making": "The film is modelled by 8 cubic, periodic and stoichiometric cells of 162 atoms, with no surface and no hydrogen of their own. A learned potential cooled each from a melt, at 30 K/ps from 1,900 to 700 K, at no pressure. Most compositions were cooled more slowly, but those like this one then tend to crystallise. r²SCAN relaxed the cells to zero pressure, though a cube keeps a shear stress of about 1 GPa, and aged them: it put a vacancy (neutral, and +2) or a proton at each O, or a hydride beside each metal atom, relaxed, undid that and relaxed again, and kept any form that was over 0.04 eV lower with no O–O or metal–metal bond. A wider search can still find lower ones. A sputtered or ALD film isn't made so, and its structure may differ.", "known_errors": "At 34 sites r²SCAN's search was repeated with twice the effort and another seed. Of their 50 lowest barriers, 37 stayed within 0.05 eV. The rest moved by a median of 24%, and three several-fold, mostly as the defect began in another form. At the full cutoff and with opposite finite differences, 12 hops' r²SCAN prefactors moved by 0.08 of a decade (root mean square; 20%), but the harmonic approximation itself wasn't tested. Converged again in cells eight times as large, in r²SCAN at the lower cutoff, 61 barriers moved by 0.10 eV (root mean square; 12% of their mean), and most where the defect rearranges the film widely. Nine more had saddles whose filled level lay over r²SCAN's conduction edge or within 0.3 eV of it, and at least four of those ionised. Even with their electrons kept at the defect, the nine fell by 25% on average (17% in HSE06 at those structures), and two by over 75%. At the same structures, 31 r²SCAN barriers differed in VASP by 0.05 eV (root mean square; 6%). Against the RPA at the same structures, 36 barriers of defects with H were on average 12% lower in r²SCAN, and 7 to 8% in HSE06 and DD-PBE0, while HISS's scattered by 12%. For 24 of bare vacancies, the root mean square difference was 5% in HSE06 and DD-PBE0, 10% in r²SCAN and 14% in HISS. ", "lab_check": "We found no measured barrier or rate that is known to be this defect's, so these values are unchecked. Models of films' anneals and transistors' drift that were built on like calculations have missed their tests against measurements.", "cell": {"atoms": "In18 Ga18 Zn36 O90", "side_Å": 12.73, "film's_density_g/cm³": 5.67}, "site": "cell 8, site 133 (In2Zn2), an O that was chosen at random, apart from its cell's others", "charges": [{"charge": "+2", "start": {"vacant_O_site_in_the_perfect_film,_which_isn't_the_chosen_one": {"its_metals_(and_how_many_O_each_has)": "Ga at 1.88 Å (4 O), Zn at 1.97 Å (4 O), Zn at 1.99 Å (4 O), Zn at 2.13 Å (5 O)", "Bader_charge_e": -1.3, "electron's_potential_energy_over_the_mean_at_O_eV": -0.43}}, "search": "20 relaxations at neighbouring places, 45 NEBs and 46 saddles", "hops": [{"hop": "the vacancy moves", "saddles_on_the_way": 4, "at_the_highest": "a rearrangement on the way", "film's_change": {"furthest_move": "O by 2.90 Å", "move_over_0.5_Å": "9 O, 3 Ga, 4 Zn and 1 In", "bonds_broken": "2 In–O, 1 Ga–O and 7 Zn–O", "bonds_made": "1 In–O, 2 Ga–O and 8 Zn–O"}, "saddle": {"its_unstable_mode_moves_most": "Ga", "moving_O's_metals": "Zn at 1.87 Å (4 O), Zn at 2.04 Å (4 O), In at 2.28 Å (6 O)", "atoms_within_3.5_Å_of_the_moving_O_xyz": "O 0.00 0.00 0.00; Zn 0.11 -0.15 -1.86; Zn 1.34 1.30 0.82; In 1.30 -1.73 0.72; Ga -2.53 -0.43 0.82; O 1.73 -0.18 2.13; O -1.56 -1.59 -2.14; O -1.87 -0.43 2.46; O 3.09 -0.97 -0.33; O 0.47 2.87 1.60; O -0.08 -2.77 1.88; O -0.11 1.37 -3.08; Zn -1.36 3.09 0.45", "imaginary_wavenumber_cm⁻¹": 87}, "end": {"metals_about_the_emptied_site": "In2GaZn"}, "end_over_the_start_eV": {"r²SCAN": 1.0, "HSE06": 0.98, "DD-PBE0": 0.99, "HISS": 1.03, "HSE06, relaxed": 0.98}, "barrier_eV": {"r²SCAN": 1.34, "HSE06": 1.36, "DD-PBE0": 1.4, "HISS": 1.55, "HSE06, relaxed": 1.37}, "barrier's_range_across_methods": {"eV": 0.2, "percent_of_their_mean": 14}, "zero-point_change_eV": -0.06, "rates": {"100 °C": {"prefactor_THz": 44.0, "log10_of_the_rate_per_second": {"r²SCAN": -4.5, "HSE06": -4.8, "DD-PBE0": -5.3, "HISS": -7.2, "HSE06, relaxed": -4.8}, "range_in_decades": 2.7}, "250 °C": {"prefactor_THz": 35.0, "log10_of_the_rate_per_second": {"r²SCAN": 0.6, "HSE06": 0.4, "DD-PBE0": 0.1, "HISS": -1.3, "HSE06, relaxed": 0.4}, "range_in_decades": 1.9}, "400 °C": {"prefactor_THz": 32.0, "log10_of_the_rate_per_second": {"r²SCAN": 3.4, "HSE06": 3.3, "DD-PBE0": 3.0, "HISS": 1.9, "HSE06, relaxed": 3.3}, "range_in_decades": 1.5}}}, {"hop": "the vacancy moves", "saddles_on_the_way": 4, "film's_change": {"furthest_move": "O by 2.44 Å", "move_over_0.5_Å": "9 O, 4 Zn and 2 Ga", "bonds_broken": "2 In–O, 1 Ga–O and 8 Zn–O", "bonds_made": "2 Ga–O and 9 Zn–O"}, "saddle": {"its_unstable_mode_moves_most": "Ga", "moving_O's_metals": "Zn at 1.88 Å (4 O), Zn at 1.98 Å (4 O), Zn at 2.09 Å (5 O)", "atoms_within_3.5_Å_of_the_moving_O_xyz": "O 0.00 0.00 0.00; Zn 0.30 -0.87 -1.64; Zn 1.70 0.47 0.91; Zn -0.88 1.84 0.43; O 0.94 2.02 1.81; Ga -2.52 -1.32 1.08; O 0.16 0.47 -3.10; O 2.00 -1.12 2.15; O -1.92 2.24 -1.35; O -1.57 -1.36 2.56; O -1.22 -2.40 -1.98; O -2.08 1.65 2.15; In 1.81 -2.82 0.91", "imaginary_wavenumber_cm⁻¹": 48}, "end": {"metals_about_the_emptied_site": "InZn2"}, "end_over_the_start_eV": {"r²SCAN": 0.67, "HSE06": 0.58, "DD-PBE0": 0.57, "HISS": 0.58, "HSE06, relaxed": 0.57}, "barrier_eV": {"r²SCAN": 1.53, "HSE06": 1.51, "DD-PBE0": 1.54, "HISS": 1.69, "HSE06, relaxed": 1.51}, "barrier's_range_across_methods": {"eV": 0.17, "percent_of_their_mean": 11}, "zero-point_change_eV": -0.06, "rates": {"100 °C": {"prefactor_THz": 49.0, "log10_of_the_rate_per_second": {"r²SCAN": -7.0, "HSE06": -6.7, "DD-PBE0": -7.2, "HISS": -9.1, "HSE06, relaxed": -6.7}, "range_in_decades": 2.3}, "250 °C": {"prefactor_THz": 41.0, "log10_of_the_rate_per_second": {"r²SCAN": -1.1, "HSE06": -1.0, "DD-PBE0": -1.3, "HISS": -2.6, "HSE06, relaxed": -0.9}, "range_in_decades": 1.7}, "400 °C": {"prefactor_THz": 39.0, "log10_of_the_rate_per_second": {"r²SCAN": 2.1, "HSE06": 2.3, "DD-PBE0": 2.0, "HISS": 1.0, "HSE06, relaxed": 2.3}, "range_in_decades": 1.3}}}, {"hop": "the vacancy moves", "saddles_on_the_way": 4, "at_the_highest": "a rearrangement on the way", "film's_change": {"furthest_move": "O by 2.11 Å", "move_over_0.5_Å": "8 O, 6 Zn, 3 Ga and 1 In", "bonds_broken": "2 In–O, 1 Ga–O and 6 Zn–O", "bonds_made": "2 Ga–O and 7 Zn–O"}, "saddle": {"its_unstable_mode_moves_most": "Ga", "moving_O's_metals": "Zn at 1.88 Å (4 O), Zn at 1.93 Å (4 O), Zn at 1.96 Å (4 O)", "atoms_within_3.5_Å_of_the_moving_O_xyz": "O 0.00 0.00 0.00; Zn -1.38 -0.22 -1.26; Zn 0.67 1.38 1.16; Zn 1.49 -0.86 -0.93; Ga -1.22 -1.66 1.69; O -2.67 -0.62 1.38; O -0.53 1.37 2.72; O 0.62 -2.63 -1.70; O 3.06 -1.12 -0.03; O 0.15 -1.63 2.82; O 1.86 0.16 -2.73; O -0.76 0.05 -3.22", "imaginary_wavenumber_cm⁻¹": 108}, "end": {"metals_about_the_emptied_site": "In2Zn2"}, "end_over_the_start_eV": {"r²SCAN": 1.46, "HSE06": 1.42, "DD-PBE0": 1.42, "HISS": 1.45, "HSE06, relaxed": 1.41}, "barrier_eV": {"r²SCAN": 1.73, "HSE06": 1.74, "DD-PBE0": 1.76, "HISS": 1.83, "HSE06, relaxed": 1.74}, "barrier's_range_across_methods": {"eV": 0.09, "percent_of_their_mean": 5}, "zero-point_change_eV": -0.02, "rates": {"100 °C": {"prefactor_THz": 35.0, "log10_of_the_rate_per_second": {"r²SCAN": -9.9, "HSE06": -10.0, "DD-PBE0": -10.2, "HISS": -11.1, "HSE06, relaxed": -10.0}, "range_in_decades": 1.3}, "250 °C": {"prefactor_THz": 35.0, "log10_of_the_rate_per_second": {"r²SCAN": -3.2, "HSE06": -3.3, "DD-PBE0": -3.4, "HISS": -4.1, "HSE06, relaxed": -3.2}, "range_in_decades": 0.9}, "400 °C": {"prefactor_THz": 35.0, "log10_of_the_rate_per_second": {"r²SCAN": 0.6, "HSE06": 0.5, "DD-PBE0": 0.4, "HISS": -0.1, "HSE06, relaxed": 0.5}, "range_in_decades": 0.7}}}]}, {"charge": "0", "start": {"vacant_O_site_in_the_perfect_film": {"its_metals_(and_how_many_O_each_has)": "Zn at 1.97 Å (4 O), Zn at 2.07 Å (5 O), In at 2.13 Å (6 O), In at 2.29 Å (6 O)", "Bader_charge_e": -1.28, "electron's_potential_energy_over_the_mean_at_O_eV": 0.06}, "trapped_electrons": {"of_the_highest_filled_level": "Zn with 3 O has 19% (and gains 0.45 e), In with 5 O has 17% (and gains 0.57 e), In with 5 O has 5% (and gains 0.16 e)", "closest_of_those_metals": "Zn–In at 2.69 Å, against 3.36 in the perfect film"}}, "search": "13 relaxations at neighbouring places, 13 NEBs and 13 saddles", "ionising": "It can give electrons to the conduction band. In r²SCAN the lowest such way found has its top 0.93 eV over the start. That is only an upper bound, and has no rate, since the band lies well over its true edge at this k-point. That way is lower than any hop that was found at this charge, so in r²SCAN it would probably ionise first.", "hops": [{"hop": "the vacancy moves", "saddles_on_the_way": 1, "film's_change": {"furthest_move": "O by 3.39 Å", "move_over_0.5_Å": "1 O", "bonds_broken": "2 In–O and 1 Zn–O", "bonds_made": "2 In–O and 2 Zn–O"}, "saddle": {"its_unstable_mode_moves_most": "O", "moving_O's_metals": "Zn at 1.99 Å (4 O), Zn at 2.04 Å (5 O), In at 2.21 Å (5 O)", "atoms_within_3.5_Å_of_the_moving_O_xyz": "O 0.00 0.00 0.00; Zn 0.29 1.52 -1.26; Zn -1.24 -0.93 1.34; In 0.87 1.02 1.75; O -1.23 1.12 2.13; O 0.50 -1.03 2.54; O -1.56 2.34 -0.81; In 2.97 0.56 -0.21; O -0.22 1.05 -3.02; Ga -1.89 2.38 1.02; In -1.37 -0.73 -2.99; O -0.20 -2.46 -2.31; Zn 1.55 -2.45 1.75; O 3.04 -1.38 0.98", "imaginary_wavenumber_cm⁻¹": 122}, "end": {"trapped_electrons": {"of_the_highest_filled_level": "In with 3 O has 19% (and gains 0.62 e), In with 4 O has 15% (and gains 0.45 e)", "closest_of_those_metals": "In–In at 2.75 Å, against 3.13 in the perfect film"}, "metals_about_the_emptied_site": "In2Zn"}, "end_over_the_start_eV": {"r²SCAN": -0.68, "HSE06": -0.68, "DD-PBE0": -0.69, "HISS": -0.73, "HSE06, relaxed": -0.67}, "barrier_eV": {"r²SCAN": 2.01, "HSE06": 2.31, "DD-PBE0": 2.45, "HISS": 2.83, "HSE06, relaxed": 2.31}, "barrier's_range_across_methods": {"eV": 0.82, "percent_of_their_mean": 34}, "zero-point_change_eV": -0.09, "rates": {"100 °C": {"prefactor_THz": 790.0, "log10_of_the_rate_per_second": {"DD-PBE0": -18.2, "HISS": -23.3}, "range_in_decades": 5.2}, "250 °C": {"prefactor_THz": 580.0, "log10_of_the_rate_per_second": {"DD-PBE0": -8.8, "HISS": -12.5}, "range_in_decades": 3.7}, "400 °C": {"prefactor_THz": 510.0, "log10_of_the_rate_per_second": {"DD-PBE0": -3.6, "HISS": -6.5}, "range_in_decades": 2.9}}, "notes": ["At the saddle, in r²SCAN, HSE06 and relaxed HSE06, the highest filled level lies over the conduction edge or within 0.3 eV of it, so in a larger cell the band may take its electrons."]}]}], "note_on_the_runs": "A run of rough relaxations has up to four, with the time of all and the steps of the longest.", "run_times": ["rough r²SCAN relaxations of a search, in our DFT code, 10 runs (161 atoms): 100 to 500 s each on 8 vCPUs (AMD EPYC).", "rough r²SCAN bands, with their saddles and descents, in our DFT code, 58 runs (161 atoms): 115 to 1,748 s each on 8 vCPUs (AMD EPYC, Intel Xeon).", "r²SCAN saddle search and single point, in our DFT code, 5 runs (161 atoms): 265 to 365 s each on 8 vCPUs (AMD EPYC).", "single points in HSE06, DD-PBE0, HISS, with the search for lower states, in our DFT code, 8 runs (161 atoms): 36 to 107 s each on one H200.", "HSE06 saddle search and single point, in our DFT code, 4 runs (161 atoms): 25 to 47 s each on one H200.", "r²SCAN relaxation and single point, in our DFT code, 4 runs (161 atoms): 233 to 278 s each on 8 vCPUs (AMD EPYC).", "HSE06 relaxation and single point, in our DFT code, 4 runs (161 atoms): 19 to 27 s each on one H200.", "the whole cell's rough r²SCAN force constants, by finite differences, in our DFT code, 3 runs (161 atoms): 176 to 201 s each on one H100.", "the whole cell's rough r²SCAN force constants, by finite differences, in our DFT code, 5 runs (161 atoms): 148 to 189 s each on one H200.", "single points in r²SCAN, HSE06, DD-PBE0, HISS, with the search for lower states, in our DFT code, 3 runs (161 atoms): 40 to 58 s each on one H100."]}